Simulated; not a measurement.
{"property": "segregation of a dopant, solute or vacancy to a planar fault", "host": "SiC", "host_structure": "6H", "fault": "single Shockley stacking fault (4,2) on (0 0 0 1)", "guest": "P on a site of C, at a charge of +1", "series": ["Guests on sites of C at the single Shockley stacking fault (4,2) on (0 0 0 1) in 6H-SiC"], "definition": "A segregation energy is that of the cell with the guest at a site, less that with it at the reference, 14.2 Å from the fault's middle. A negative one means that the fault binds the guest. The fault's numbers are Zhdanov's, counted towards the Si face. The cell has a uniform background of opposite charge, and no free carriers. The record is for this charge alone, which needn't be the stable one. The fault is polar: in r²SCAN an electron's potential energy steps by +0 eV across it, as the height rises towards the cation face. So a positive guest lies 0.000 eV higher anywhere below the fault, until free carriers screen the step. Its energies are shifted to count from the crystal on the other side, with the repeated cell's own field taken out. Every method takes r²SCAN's step, so they agree more than they otherwise would. The perfect crystal has three unlike sites, of which two were tried far from the fault, and the reference is the lower, which is hexagonal. Far from the fault the cubic one lies 0.036 eV higher in r²SCAN, and that much of such a site's energy isn't the fault's doing.", "method": "r²SCAN, with plane waves and PAW, in a fixed periodic cell of 288 sites, in which the faults lie 30 Å apart and the guest 10.7 Å from its images. The learned potential PET-MAD, which knows no charge, relaxed 24 starts, with the guest or its neighbours pushed off each site. r²SCAN relaxed every atom, from each ideal site, shaken and without symmetry. The plane waves faded out smoothly about a cutoff of 390 eV, with Gaussian smearing of 0.01 eV, and energies are taken to zero width. The k-mesh was 2×2×1, shifted off Γ. The DFT code's search for lower electronic states ran on each final structure, and included magnetic ones. HSE06 and PBEsol repeated the main sites as single points on r²SCAN's structures, at 390 and 390 eV. The structures were scaled by 1.000 for PBEsol, which brings the pure host to that functional's own volume. There is no spin–orbit coupling, and no vibration or temperature. Neighbours are listed out to 2.30 Å, or to 1.22 times the nearest one's distance if that is more.", "known_errors": "No segregation energy has been checked against a measurement. Wider or longer cells moved ten guests' energies by 0.003 eV (3%) on average, and at most by 0.019. A search with about three times the starts, and harder shakes, changed one of 32 cases drawn at random by over 0.01 eV: an interstitial H, by 0.08. None of those guests had a lone pair.", "segregation_energy_on_the_site_nearest_the_fault's_middle_eV": {"r2SCAN": 0.081, "HSE06": 0.079, "PBEsol": 0.077}, "agreement": "The methods agree on the sign. They span 0.004, or 5% of their mean size.", "lowest_site_near_the_fault": {"height_ang": -4.09, "segregation_energy_eV": {"r2SCAN": -0.029, "HSE06": -0.038, "PBEsol": -0.029}}, "sites": [{"height_ang": 0.94, "segregation_energy_eV": {"r2SCAN": 0.081, "HSE06": 0.079, "PBEsol": 0.077}, "r2SCAN": {"without_the_guest": {"stacking": "cubic", "neighbours_ang": "4 Si at 1.886", "bader_charge_e": -2.89}, "neighbours_ang": "4 Si at 2.146", "move_off_the_site_ang": 0.02, "bader_charge_e": -2.19, "gap_on_a_mesh_that_misses_the_band_edges_eV": 2.1}}, {"height_ang": -1.58, "segregation_energy_eV": {"r2SCAN": 0.042, "HSE06": 0.037, "PBEsol": 0.042}, "r2SCAN": {"without_the_guest": {"stacking": "cubic", "neighbours_ang": "4 Si at 1.886", "bader_charge_e": -2.89}, "neighbours_ang": "3 Si at 2.143, 1 Si at 2.150", "move_off_the_site_ang": 0.01, "bader_charge_e": -2.18, "gap_on_a_mesh_that_misses_the_band_edges_eV": 2.01}}, {"height_ang": 3.46, "segregation_energy_eV": {"r2SCAN": 0.042}, "r2SCAN": {"without_the_guest": {"stacking": "hexagonal", "neighbours_ang": "3 Si at 1.884, 1 Si at 1.894", "bader_charge_e": -2.89}, "neighbours_ang": "3 Si at 2.143, 1 Si at 2.159", "move_off_the_site_ang": 0.0, "bader_charge_e": -2.17, "gap_on_a_mesh_that_misses_the_band_edges_eV": 2.26}}, {"height_ang": -4.09, "segregation_energy_eV": {"r2SCAN": -0.029, "HSE06": -0.038, "PBEsol": -0.029}, "r2SCAN": {"without_the_guest": {"stacking": "cubic", "neighbours_ang": "4 Si at 1.886", "bader_charge_e": -2.89}, "neighbours_ang": "3 Si at 2.143, 1 Si at 2.155", "move_off_the_site_ang": 0.02, "bader_charge_e": -2.18, "gap_on_a_mesh_that_misses_the_band_edges_eV": 2.07}}, {"height_ang": 13.53, "segregation_energy_eV": {"r2SCAN": 0.036}, "r2SCAN": {"without_the_guest": {"stacking": "cubic", "neighbours_ang": "4 Si at 1.886", "bader_charge_e": -2.89}, "neighbours_ang": "4 Si at 2.146", "move_off_the_site_ang": 0.02, "bader_charge_e": -2.19, "gap_on_a_mesh_that_misses_the_band_edges_eV": 2.3}}, {"height_ang": -14.16, "role": "the reference", "stands_at_eV": 0.0, "r2SCAN": {"without_the_guest": {"stacking": "hexagonal", "neighbours_ang": "3 Si at 1.884, 1 Si at 1.894", "bader_charge_e": -2.89}, "neighbours_ang": "3 Si at 2.143, 1 Si at 2.160", "move_off_the_site_ang": 0.0, "bader_charge_e": -2.17, "gap_on_a_mesh_that_misses_the_band_edges_eV": 2.34}}], "clean_fault_r2SCAN": {"energy_mJ_per_m2": 2.3, "expansion_along_the_normal_ang": 0.0, "volume_for_each_site_ang3": 10.33}, "perfect_crystal_r2SCAN": {"space_group": "P6_3mc (186)", "unstrained_cell_to_which_the_indices_refer": {"a_ang": 3.079, "b_ang": 3.079, "c_ang": 15.107, "alpha": 90.0, "beta": 90.0, "gamma": 120.0}, "bulk_modulus_at_fixed_shape_and_sites_GPa": 227, "unstrained_gap_eV": 2.4}, "structures_r2SCAN": {"about": "The atoms are those nearest the guest, in Å from it, with z along the fault's normal.", "cell_ang": [[9.236, -5.332, 0.0], [0.0, 10.664, 0.0], [-1.539, -0.889, 30.214]], "at_a_height_of_0.94_ang": ["P 0.000 0.000 0.000", "Si 1.745 1.008 0.737", "Si 0.000 -2.015 0.737", "Si -1.745 1.007 0.737", "Si 0.000 0.000 -2.147", "C 1.564 2.708 0.015", "C 3.128 0.001 0.015", "C -1.567 -0.905 -2.551", "C 1.567 -0.905 -2.551", "C -1.563 -2.709 0.015", "C 1.563 -2.709 0.015", "C 0.000 1.809 -2.551", "C -3.128 0.001 0.015", "C -1.564 2.708 0.015", "C 1.566 0.905 2.587", "C 0.000 -1.809 2.587", "C -1.566 0.905 2.587", "Si 0.000 0.000 3.174"], "at_the_reference": ["P 0.000 0.000 0.000", "Si -1.747 -1.009 0.723", "Si 1.747 -1.009 0.723", "Si 0.000 2.017 0.723", "Si 0.000 0.000 -2.160", "C 1.559 2.711 0.001", "C 3.127 -0.005 0.001", "C -1.568 -2.706 0.001", "C 1.568 -2.706 0.001", "C -3.127 -0.005 0.001", "C -1.559 2.711 0.001", "C -1.565 -0.904 2.568", "C 1.566 -0.904 2.568", "C 0.000 1.807 2.568", "C -1.565 -0.904 -2.578", "C 1.565 -0.904 -2.579", "C 0.000 1.808 -2.579"]}, "run_times": ["r²SCAN relaxation of the perfect crystal, in the DFT code (12 atoms): 18 s on 8 vCPUs (AMD EPYC).", "r²SCAN relaxation of a fault, with single points of it and of the perfect crystal, in the DFT code, 2 runs (24 to 36 atoms): 71 to 81 s each on 16 vCPUs (AMD EPYC, Intel Xeon 6975P-C).", "a search of a guest's sites and forms on the learned potential PET-MAD (288 atoms): 270 s on 16 vCPUs (AMD EPYC).", "r²SCAN runs of the wide cell without a guest, in the DFT code, 2 runs (288 atoms): 12 to 174 s each on 16 vCPUs (AMD EPYC, AMD EPYC 9755).", "r²SCAN relaxation and single point of a guest at one site, in the DFT code, 6 runs (288 atoms): 197 to 812 s each on 16 vCPUs (AMD EPYC, Intel Xeon).", "HSE06 single points on r²SCAN's structures, in the DFT code (288 atoms): 54 s on one H100.", "PBEsol search for the perfect crystal's volume, in the DFT code (12 atoms): 4 s on 8 vCPUs (AMD EPYC).", "PBEsol single points on r²SCAN's structures, in the DFT code, 4 runs (288 atoms): 113 to 132 s each on 16 vCPUs (Intel Xeon 6975P-C)."]}